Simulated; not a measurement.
{"formula": "BaSrTi2O6", "space_group": "Fm-3m", "property": "relaxed structure and ground state", "method": {"name": "vdW-DF2", "program": "VASP 6.6.1", "in_general": "The crystal is relaxed with density functional theory in VASP, a plane-wave PAW code, using vdW-DF2, a nonlocal van der Waals functional, with spin. DFT starts from a learned potential's guess (PET-MAD or PET-OMat) where that lies near the starting structure, and from the starting structure too where the guess goes far. A few collinear magnetic orders are tried wherever a moment survives, and the relaxation keeps the starting symmetry unless such an order lowers it. All this is at 0 K, for perfectly ordered crystals, without zero-point energy, spin–orbit coupling or a Hubbard U. VASP gives the energies, forces and stresses, and our own optimiser moves the atoms and the cell, with the stress corrected for the finite cutoff.", "caveats": ["The real crystal has Ba and Sr at random. This is an ordered cubic model of it, in which they alternate."]}, "structure": {"cell": {"a": 8.082}, "sites": [["Ba", "4a", 0, 0, 0], ["Sr", "4b", 0.5, 0.5, 0.5], ["Ti", "8c", 0.25, 0.25, 0.25], ["O", "24d", 0, 0.25, 0.25]], "relaxed_in": "vdW-DF2", "starting_structure": "a guess, made by putting Sr on some of the Ba sites of a supercell of BaTiO3", "before_relaxation": {"space_group": "Fm-3m", "cell": {"a": 7.899}, "sites": [["Ba", "4a", 0, 0, 0], ["Sr", "4b", 0.5, 0.5, 0.5], ["Ti", "8c", 0.25, 0.25, 0.25], ["O", "24d", 0, 0.25, 0.25]]}}, "values": {"volume_Å3_per_atom": 13.2, "density_g_per_cm3": 5.24, "formation_energy_eV_per_atom": -3.453, "band_gap_eV": 1.73, "least_direct_gap_eV": 1.73, "magnetic_order": "none"}, "notes_on_the_results": {"notes": ["Relaxed BaSrTi₂O₆: space group Fm-3m, 10 atoms in the primitive cell, 13.20 Å³ per atom, 5.24 g/cm³", "Neighbours: Ba has 12 O at 2.86 Å [BaO₁₂ cuboctahedron]. Sr has 12 O at 2.86 Å [SrO₁₂ cuboctahedron]. Ti has 6 O at 2.02 Å [TiO₆ octahedron]. O has 2 Ti at 2.02 Å (180° apart), 2 Ba at 2.86 Å and 2 Sr at 2.86 Å. The shortest Ba–Ti distance is 3.50 Å and Sr–Ti 3.50 Å.", "Formation energy: −3.453 eV per atom, from bcc Ba (space group Im-3m), fcc Sr (space group Fm-3m), hcp Ti (space group P6_3/mmc) and O₂ molecules.", "Magnetism: no moments survive from a start with parallel spins.", "Band gap (vdW-DF2): 1.73 eV, direct, at Γ."]}, "run_times": {"this_calculation": ["The learned potential PET-MAD, first guess at the structure, which DFT may not use (10 atoms): 14 s on 4 vCPUs (AMD EPYC).", "VASP, vdW-DF2 single point, 2 runs (10 atoms): 38 s (4×4×4 k-mesh, spin-polarised, light settings) and 57 s (6×6×6 k-mesh) on 16 vCPUs (AMD EPYC).", "The learned potential PET-OMat, finite-difference Hessian to precondition DFT's relaxation (10 atoms): 14 s on 4 vCPUs (AMD EPYC).", "VASP, vdW-DF2 relaxation (10 atoms, 4×4×4 k-mesh, 3 steps): 98 s on 16 vCPUs (AMD EPYC).", "VASP, vdW-DF2 single point with band energies (10 atoms, 4×4×4 k-mesh, bands at 34 k-points): 59 s on 16 vCPUs (Intel Xeon).", "Together these used 69 vCPU-minutes."]}}